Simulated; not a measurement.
{"formula": "Co2SiP", "space_group": "P2_1/c", "property": "Bader charges", "method": {"name": "r²SCAN, with Bader's analysis of the density", "program": "our DFT code", "known_error": "In our tests on over 100 crystals, our DFT code's and VASP's mean charges of an element differed by 0.01 e in the median, and by about 0.3 e at most, in perchlorates, where our DFT code's match a calculation with all the electrons."}, "notes": ["Sites are numbered by element in the order of the structure's list, and are given only where an element's atoms differ by 0.05 e or more.", "A Bader charge is not an oxidation state: in a salt it's usually smaller, and in an alloy it also counts how the atoms share the space.", "Our own script averages the atoms' charges, and gives any maximum of the density on a bond between two like atoms of a non-metal or metalloid to those atoms.", "Electrons between the atoms, as in an electride, count as an atom's unless the density has a maximum there."], "structure": {"cell": {"a": 6.472, "b": 5.597, "c": 4.991, "beta": 90.12}, "sites": [["Co", "4e", 0.1087, 0.2014, 0.4968], ["Co", "4e", 0.3575, 0.6982, 0.002], ["Si", "4e", 0.3798, 0.0892, 0.1871], ["P", "4e", 0.1301, 0.5678, 0.3151]], "relaxed_in": "r²SCAN", "starting_structure": "a guess, made by putting other elements into another crystal's structure, and relaxing or resizing it with learned potentials"}, "values": {"mean_charges_e": {"Co": -0.16, "Si": 0.6, "P": -0.29}, "charges_of_unlike_sites_e": {"Co1": -0.02, "Co2": -0.3}, "mean_basin_volumes_Å3": {"Co": 10.6, "Si": 11.2, "P": 12.8}}, "ground_state": {"method": "r²SCAN", "program": "our DFT code", "energy_above_hull_meV_per_atom": 0, "magnetic_order": "none"}, "notes_on_the_results": {"notes": ["The remaining notes are on the crystal's structure and ground state.", "An estimate puts this formula's other structure higher. It rests on a stored DFT result in our DFT code's r²SCAN."]}, "run_times": {"this_property": ["Our DFT code, r²SCAN single point with Bader charges (16 atoms, 480 k-points): 31 s on 16 vCPUs (AMD EPYC)."]}}